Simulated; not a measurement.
{"property": "ideal tensile strength", "host": "Ru", "host_structure": "hcp", "load": "tension along [0 0 0 1]", "guest": "Ge on 1 of 16 Ru sites", "cell": "Ru15Ge", "series": ["The ideal strength of hcp Ru in tension along [0 0 0 1], with a guest on 1 of 16 Ru sites", "The ideal strength of hcp Ru in tension along [0 0 0 1], by its share of Ge on Ru sites"], "definition": "The crystal is stretched along [0 0 0 1], which is z, with its atoms and the other five stresses relaxed. The x axis is along [2 -1 -1 0]. The guests form an ordered, neutral superlattice, whether or not so much would dissolve. Its planes of guests can set the peak, so a random solution's strength may be quite different. The ideal strength is the first peak of the true stress against the engineering strain, along a path that keeps the cell's periodicity and the symmetry that the load leaves. It is an upper bound for a crystal with no defects, and real ones usually fail far below it.", "method": "r²SCAN, PBEsol and RPBE each relaxed the crystal and followed its own path, in VASP 6.6.1 (a patched build), in a cell of 16 atoms with 486 k-points and Methfessel–Paxton smearing of 0.2 eV. All values are from plane waves to 600 eV and the PAW datasets Ru_sv_GW and Ge_d_GW. Stresses were corrected for the basis's Pulay stress. An optimiser of ours relaxed whatever the load's symmetry leaves free, until what was left should change the stress by about 1% or 0.02 GPa, though a point, even the peak, can be some 6% high where the crystal is about to give way. The highest point was then nudged, within that symmetry, and relaxed again more tightly. A fall of under 2% or 0.12 GPa isn't counted as a peak. The peak is the highest calculated point, so its strain can be off by half a step, and its stress can be about 2% low. The runs had no spin. With no load, the cell was also relaxed from a shake, which found nothing over 0.015 eV lower. The pure host that it's compared with was followed in the same supercell, with only the symmetry of the guest's site, so that it too can give way by a soft phonon that those allow. The pure host's path, on its own usual k-mesh, was tested near its highest stress, and further back if it was unstable there. The test took the phonons by finite displacements (Phonopy), at the 18 wavevectors of a supercell of 36 atoms with 216 k-points, and long waves in every direction from the elastic constants under that stress. It misses instabilities at other wavevectors, and any that has healed by that strain. Wavevectors are in the conventional cell's reciprocal vectors. There is no spin–orbit coupling, zero-point motion or temperature.", "known_errors": "Values of this sort haven't been checked against measurements. In a sample of cases, a finer k-mesh with less smearing moved most peaks by under 1%, but several metals' by up to 7%. Where a curve pauses, the mesh can also decide whether that pause counts as the first peak, and so change the value severalfold. Single points in a second code, our DFT code, on the same structures gave most peak stresses within 2%, and all over 1 GPa within 6%. A metal's first slope is less certain than its peak. In tests of a metal with a guest, the finer mesh moved changes from the pure host of under 20% by up to 2 percentage points, so a smaller change means little.", "doubts": ["Some of these results are doubtful; see the notes after them."], "peak_stress_GPa": {"r2SCAN": 33.5, "PBEsol": 35.8, "RPBE": 29.6}, "agreement": "The methods span 6.2 GPa, or 19% of their mean size.", "strain_at_the_peak_percent": {"r2SCAN": 11.2, "PBEsol": 11.2, "RPBE": 11.4}, "how_the_path_ends": {"r2SCAN, PBEsol and RPBE": "The stress passes through a smooth peak."}, "earlier_instability": "Whether a distortion that the path forbids sets in earlier wasn't tested. In r²SCAN, in the pure host, the path becomes unstable at about 7.2% strain and 34.7 GPa, which is 65% of its highest stress of 53.2 in its own cell, by a soft phonon at q = (0, 0.333, 0). So the guest's cell may not reach its peak either.", "pure_host_peak_stress_on_the_same_k_points_GPa": {"r2SCAN": 45.5, "PBEsol": 47.7, "RPBE": 39.8}, "change_from_the_pure_host_percent": {"r2SCAN": -26.4, "PBEsol": -24.9, "RPBE": -25.7}, "agreement_on_the_change": "The methods agree on the sign. They span 1.5 percentage points, or 6% of their mean size.", "unstrained_crystal": {"space_group": "P-6m2 (187)", "conventional_cell_to_which_the_indices_refer_as_a_mean_over_the_supercell": {"r2SCAN": {"a_ang": 2.708, "c_ang": 4.267, "gamma": 120.0}, "PBEsol": {"a_ang": 2.696, "c_ang": 4.254, "gamma": 120.0}, "RPBE": {"a_ang": 2.74, "c_ang": 4.32, "gamma": 120.0}}, "volume_that_the_guest_adds_good_to_about_1_r2SCAN_ang3": 1.0, "structure_r2SCAN": {"cell_ang": [[5.417, 0.0, 0.0], [-2.708, 4.691, 0.0], [0.0, 0.0, 8.534]], "atoms_ang": ["Ru 1.352 0.783 3.222", "Ru 0.000 1.564 5.334", "Ru 1.352 0.783 7.445", "Ru -1.376 3.897 1.067", "Ru 0.000 3.125 3.222", "Ru -1.370 3.900 5.334", "Ru 0.000 3.125 7.445", "Ru 2.708 1.588 1.067", "Ru 4.064 0.783 3.222", "Ru 2.708 1.582 5.334", "Ru 4.064 0.783 7.445", "Ru 1.376 3.897 1.067", "Ru 2.708 3.127 3.212", "Ru 1.370 3.900 5.334", "Ru 2.708 3.127 7.455", "Ge 0.000 1.564 1.067"]}}, "path_r2SCAN": {"columns": ["strain_percent", "stress_GPa", "energy_meV_per_atom", "volume_change_percent", "strain_along_x_percent", "strain_along_y_percent", "the_Ru–Ge_bond_that_stretches_most_ang"], "rows": ["0.0 | -0.01 | 0.0 | 0.0 | 0.0 | 0.0 | 2.662", "1.0 | 4.86 | 2.0 | 0.5 | -0.3 | -0.3 | 2.682", "2.5 | 11.6 | 12.3 | 1.3 | -0.6 | -0.6 | 2.715", "5.0 | 21.2 | 46.5 | 2.7 | -1.1 | -1.1 | 2.775", "7.5 | 28.9 | 98.1 | 4.2 | -1.6 | -1.6 | 2.842", "8.8 | 31.5 | 128.9 | 4.9 | -1.8 | -1.8 | 2.882", "10.0 | 33.2 | 162.0 | 5.7 | -2.0 | -2.0 | 2.926", "11.2 | 33.5 | 193.2 | 6.3 | -2.2 | -2.2 | 2.966", "12.5 | 33.0 | 229.2 | 7.1 | -2.4 | -2.4 | 3.017", "15.0 | 31.1 | 293.2 | 8.4 | -2.9 | -2.9 | 3.11"]}, "path_PBEsol_strain_percent_and_stress_GPa": "0.0 0.0; 1.0 4.98; 2.5 11.9; 5.0 21.8; 7.5 29.8; 10.0 35.0; 11.2 35.8; 12.5 35.3; 15.0 34.3", "path_RPBE_strain_percent_and_stress_GPa": "0.0 -0.01; 1.0 4.25; 2.5 10.1; 5.0 18.6; 7.5 25.3; 10.0 29.3; 11.4 29.6; 12.5 29.4; 13.8 28.7; 15.0 28.0", "at_the_highest_stress_r2SCAN": {"space_group": "P-6m2 (187)", "stresses_xx_yy_zz_yz_xz_xy_GPa_tension_positive": [-0.02, -0.02, 33.5, 0.0, 0.0, 0.0], "bonds_in_the_cell_with_their_lengths_unstrained_and_here_ang": ["6 Ru–Ge: 2.66 to 2.97", "12 Ru–Ru: 2.67 to 2.96", "6 Ru–Ru: 2.62 to 2.90", "6 Ru–Ru: 2.64 to 2.72", "18 Ru–Ru: 2.63 to 2.69", "6 Ru–Ru: 2.70 to 2.67", "3 Ru–Ru: 2.67 to 2.64", "4 more sets", "6 Ru–Ru: 2.71 to 2.63", "3 Ru–Ru: 2.68 to 2.60", "3 Ru–Ru: 2.75 to 2.66"], "structure": {"cell_ang": [[5.297, 0.0, 0.0], [-2.649, 4.588, 0.0], [0.0, 0.0, 9.485]], "atoms_ang": ["Ru 1.333 0.760 3.722", "Ru 0.000 1.529 5.928", "Ru 1.333 0.760 8.135", "Ru -1.329 3.820 1.186", "Ru 0.000 3.068 3.722", "Ru -1.347 3.810 5.928", "Ru 0.000 3.068 8.135", "Ru 2.649 1.534 1.186", "Ru 3.965 0.760 3.722", "Ru 2.649 1.555 5.928", "Ru 3.965 0.760 8.135", "Ru 1.329 3.820 1.186", "Ru 2.649 3.058 3.444", "Ru 1.347 3.810 5.928", "Ru 2.649 3.058 8.413", "Ge 0.000 1.529 1.186"]}}, "notes_on_the_results": {"doubts": ["At the highest stress, r²SCAN has a state with moments of up to 0.51 μB that is 6.2 meV an atom lower. On the same structure its stress is about 31.6 GPa, against 33.5 without spin."]}, "run_times": ["r²SCAN relaxation of the crystal, in VASP, 2 runs (2 atoms): 38 to 491 s each on 16 vCPUs (AMD EPYC).", "r²SCAN relaxations of the crystal with its guest, in VASP (16 atoms): 4,633 s on 32 vCPUs (AMD EPYC).", "r²SCAN relaxations along the path, in VASP, 11 runs (16 atoms): 1,295 to 2,138 s each on 32 vCPUs (AMD EPYC, Intel Xeon).", "r²SCAN relaxations along the path, in VASP (2 atoms): 994 s on 16 vCPUs (AMD EPYC).", "r²SCAN phonons and stiffness of the unstrained crystal, in VASP (36 atoms): 9,406 s on 32 vCPUs (AMD EPYC).", "r²SCAN phonons and stiffness of the strained crystal, in VASP, 4 runs (36 atoms): 5,567 to 13,178 s each on 32 vCPUs (AMD EPYC, Intel Xeon).", "r²SCAN relaxation of the crystal, in VASP (16 atoms): 401 s on 32 vCPUs (Intel Xeon).", "r²SCAN single point at the peak, and a trial of moments, in VASP (16 atoms): 1,304 s on 32 vCPUs (Intel Xeon).", "PBEsol relaxation of the crystal, in VASP, 2 runs (16 atoms): 425 to 471 s each on 32 vCPUs (AMD EPYC).", "PBEsol relaxations along the path, in VASP, 7 runs (16 atoms): 1,251 to 1,771 s each on 32 vCPUs (AMD EPYC, Intel Xeon).", "RPBE relaxation of the crystal, in VASP, 2 runs (16 atoms): 313 to 862 s each on 32 vCPUs (AMD EPYC, Intel Xeon).", "RPBE relaxations along the path, in VASP, 9 runs (16 atoms): 762 to 1,871 s each on 32 vCPUs (AMD EPYC, Intel Xeon)."]}